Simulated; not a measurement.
{"property": "wetting of a surface by a metal: the energies of its first pseudomorphic layers", "metal": "Cu", "substrate": "Ir(100)", "series": ["Whole layers on Ir(100), by the metal", "Whole layers of Cu, by the substrate"], "slab": "The slab was cut from the bulk crystal, and its lowest 2 atoms are held. Its cell has 9 atoms.", "method": "Plane-wave PAW DFT, with a dipole correction, a 18×18 k-mesh shifted off Γ and 0.15 eV of Gaussian smearing, from which the energies are extrapolated to none. r²SCAN+rVV10 (cutoff 570 eV) chose the structures. PBEsol (420 eV), rev-vdW-DF2 (420 eV) and RPBE (420 eV) relaxed those again wherever they give a value, with no wider search. Each of these has its own lattice constant. In the DFT code each final energy had a search for lower electronic states with collinear spins, which doesn't try every magnetic order. There is no spin–orbit, zero-point or thermal term, and no vibrations were calculated. The free atom is in each method's lowest state, which needn't be the real atom's.", "search": "Each layer has one atom in the face's smallest cell. It was relaxed from each deep hollow of the best stack so far. Each method then relaxed the best again from a shifted start with no symmetry, while the other places may be saddles. The buried layer began as the first, with its atom and the substrate's top one swapped. The face's smallest cell allows nothing with a longer period, such as a slightly denser or looser layer, a dislocation, a ripple, or an alloy or antiferromagnetic order within a layer, any of which could lie lower. The clean face is unreconstructed too, which favours wetting where the real one reconstructs.", "definitions": "A layer's energy is the best stack's with it less the best without it, for each atom, over the unstrained bulk metal. If the first is negative, a whole layer is lower than large islands on this bare surface, so the metal wets it in equilibrium. If it's positive, this pseudomorphic layer alone doesn't wet.", "known_errors": "This method missed our own mark against measurements. In r²SCAN+rVV10 the first layer's sign gave the observed growth in 29 of 35 pairs, and wrongly said 'wets' in 1 and 'does not wet' in 5, while guessing that metals alone are wetted gets 29. Most of the latter misses are cobalt's. Real growth needn't be in equilibrium, and no nitride or carbide was among those pairs. On twelve of their own faces, metals' layers, which should be zero, were within 0.04 eV of it (about 1% of their cohesive energies). The smallest cell can hold a layer that isn't stable. Growing a stack layer by layer can miss a lower one. ", "layers'_energies_over_the_bulk_metal_eV": {"layer 1": {"r²SCAN+rVV10": -0.56, "PBEsol": -0.53, "rev-vdW-DF2": -0.53, "RPBE": -0.52}, "layer 2": {"r²SCAN+rVV10": 0.06, "PBEsol": 0.07, "rev-vdW-DF2": 0.04, "RPBE": 0.04}, "layer 3": {"r²SCAN+rVV10": -0.01, "PBEsol": 0.0, "rev-vdW-DF2": -0.01, "RPBE": -0.01}}, "agreement_on_the_sign": {"layer 1": "all 4 methods agree", "layer 2": "too close to tell, as a value is within 0.04 eV of zero", "layer 3": "too close to tell, as a value is within 0.04 eV of zero"}, "first_layer's_change_of_the_surface_energy_J_per_m2": {"r²SCAN+rVV10": -1.22, "PBEsol": -1.15, "rev-vdW-DF2": -1.15, "RPBE": -1.1}, "first_layer's_binding_against_free_atoms_eV": {"r²SCAN+rVV10": 4.7, "PBEsol": 4.6, "rev-vdW-DF2": 4.13, "RPBE": 3.56}, "first_layer_buried_under_the_substrate's_top_layer_over_lying_on_it_eV": {"r²SCAN+rVV10": 1.11, "PBEsol": 1.14, "rev-vdW-DF2": 1.1, "RPBE": 1.07}, "free_atom's_unpaired_electrons": {"r²SCAN+rVV10": 1.0, "PBEsol": 1.0, "rev-vdW-DF2": 1.0, "RPBE": 1.0}, "bulk_metal_cohesive_energy_eV": {"r²SCAN+rVV10": 4.14, "PBEsol": 4.08, "rev-vdW-DF2": 3.6, "RPBE": 3.04}, "in_r²SCAN+rVV10": {"surface_cell_ang": [[2.711, 0.0], [0.0, 2.711]], "bulk_metal": "fcc, with a = 3.561 Å", "principal_strains_of_the_layers_percent": {"against its own fcc (100)": [7.7, 7.7], "against bcc (100) at the same volume per atom": [-4.1, -4.1]}, "clean_slab": {"work_function_eV": 5.73}, "with 1 layer": {"neighbours_beneath_from_the_first_layer_up": ["4 Ir at 2.58 Å, and straight above Ir at a depth of 3.58 Å"], "bader_charges_from_the_first_layer_up_e": [0.16], "Hirshfeld_moments_from_the_first_layer_up_muB": [0.0], "top_layer's_d_band_centre_within_-10_to_8_eV_of_the_Fermi_level_eV": -2.32, "work_function_eV": 4.36, "atoms_ang": ["Ir 0.000 0.000 2.000", "Ir 1.356 1.356 3.917", "Ir 0.000 0.000 5.827", "Ir 1.356 1.356 7.758", "Ir 0.000 0.000 9.668", "Ir 1.356 1.356 11.577", "Ir 0.000 0.000 13.504", "Ir 1.356 1.356 15.435", "Ir 0.000 0.000 17.296", "Cu 1.356 1.356 19.016"]}, "with 2 layers": {"neighbours_beneath_from_the_first_layer_up": ["4 Ir at 2.64 Å, and straight above Ir at a depth of 3.67 Å", "4 Cu at 2.45 Å, and straight above Ir at a depth of 3.34 Å"], "bader_charges_from_the_first_layer_up_e": [0.14, 0.01], "Hirshfeld_moments_from_the_first_layer_up_muB": [0.0, 0.0], "top_layer's_d_band_centre_within_-10_to_8_eV_of_the_Fermi_level_eV": -2.21, "work_function_eV": 4.56, "atoms_ang": ["Ir 0.000 0.000 2.000", "Ir 1.356 1.356 3.917", "Ir -0.001 -0.001 5.829", "Ir 1.354 1.354 7.760", "Ir -0.002 -0.002 9.670", "Ir 1.352 1.352 11.580", "Ir -0.004 -0.004 13.506", "Ir 1.351 1.351 15.438", "Ir -0.005 -0.005 17.290", "Cu 1.349 1.349 19.110", "Cu 2.705 2.705 20.632"]}, "with 3 layers": {"neighbours_beneath_from_the_first_layer_up": ["4 Ir at 2.62 Å, and straight above Ir at a depth of 3.64 Å", "4 Cu at 2.49 Å, and straight above Ir at a depth of 3.37 Å", "4 Cu at 2.44 Å, and straight above Cu at a depth of 3.10 Å"], "bader_charges_from_the_first_layer_up_e": [0.15, 0.01, 0.0], "Hirshfeld_moments_from_the_first_layer_up_muB": [0.0, 0.0, 0.0], "top_layer's_d_band_centre_within_-10_to_8_eV_of_the_Fermi_level_eV": -2.31, "work_function_eV": 4.55, "atoms_ang": ["Ir 0.000 0.000 2.000", "Ir 1.356 1.356 3.917", "Ir 0.000 0.000 5.828", "Ir 1.356 1.356 7.759", "Ir 0.001 0.001 9.669", "Ir 1.357 1.357 11.579", "Ir 0.001 0.001 13.506", "Ir 1.357 1.357 15.434", "Ir 0.002 0.002 17.291", "Cu 1.354 1.354 19.077", "Cu 2.710 2.710 20.664", "Cu 4.064 4.064 22.176"]}, "with the buried layer": {"top_atoms_ang": ["Ir 0.000 0.000 13.519", "Ir 1.356 1.356 15.374", "Cu 0.000 0.000 17.208", "Ir 1.356 1.356 18.973"]}}, "run_times": ["r²SCAN+rVV10 relaxation of a bulk metal in the DFT code, 2 runs (1 atoms): 10 to 12 s each on 8 vCPUs (AMD EPYC).", "r²SCAN+rVV10 relaxation of a clean slab (9 atoms): 123 s on 16 vCPUs (AMD EPYC).", "r²SCAN+rVV10 relaxation of whole layers, with the search for lower states, in the DFT code, 4 runs (10 to 12 atoms): 163 to 466 s each on 8 vCPUs (AMD EPYC).", "r²SCAN+rVV10 relaxation of whole layers from a shifted start, with no symmetry, in the DFT code, 8 runs (10 to 12 atoms): 81 to 175 s each on 8 vCPUs (AMD EPYC).", "PBEsol relaxation of a bulk metal in the DFT code, 2 runs (1 atoms): 7 to 8 s each on 8 vCPUs (AMD EPYC).", "PBEsol relaxation of a clean slab (9 atoms): 9 s on 16 vCPUs (AMD EPYC).", "PBEsol relaxation of whole layers, with the search for lower states, in the DFT code, 4 runs (10 to 12 atoms): 63 to 87 s each on 8 vCPUs (AMD EPYC).", "PBEsol relaxation of whole layers from a shifted start, with no symmetry, in the DFT code, 4 runs (10 to 12 atoms): 39 to 84 s each on 8 vCPUs (AMD EPYC).", "rev-vdW-DF2 relaxation of a bulk metal in the DFT code, 2 runs (1 atoms): 7 to 8 s each on 8 vCPUs (AMD EPYC).", "rev-vdW-DF2 relaxation of a clean slab (9 atoms): 11 s on 16 vCPUs (AMD EPYC).", "rev-vdW-DF2 relaxation of whole layers, with the search for lower states, in the DFT code, 4 runs (10 to 12 atoms): 71 to 95 s each on 8 vCPUs (AMD EPYC).", "rev-vdW-DF2 relaxation of whole layers from a shifted start, with no symmetry, in the DFT code, 4 runs (10 to 12 atoms): 45 to 79 s each on 8 vCPUs (AMD EPYC).", "RPBE relaxation of a bulk metal in the DFT code, 2 runs (1 atoms): 6 to 9 s each on 8 vCPUs (AMD EPYC).", "RPBE relaxation of a clean slab (9 atoms): 9 s on 16 vCPUs (AMD EPYC).", "RPBE relaxation of whole layers, with the search for lower states, in the DFT code, 4 runs (10 to 12 atoms): 73 to 187 s each on 8 vCPUs (AMD EPYC).", "RPBE relaxation of whole layers from a shifted start, with no symmetry, in the DFT code, 4 runs (10 to 12 atoms): 45 to 55 s each on 8 vCPUs (AMD EPYC).", "r²SCAN+rVV10 single point of a clean slab, with the search for lower states, in the DFT code (9 atoms): 98 s on 16 vCPUs (AMD EPYC).", "r²SCAN+rVV10 states of a free atom in the DFT code (1 atoms): 40 s on 8 vCPUs (AMD EPYC).", "PBEsol single point of a clean slab, with the search for lower states, in the DFT code (9 atoms): 37 s on 16 vCPUs (AMD EPYC).", "PBEsol states of a free atom in the DFT code (1 atoms): 11 s on 8 vCPUs (AMD EPYC).", "rev-vdW-DF2 single point of a clean slab, with the search for lower states, in the DFT code (9 atoms): 44 s on 16 vCPUs (AMD EPYC).", "rev-vdW-DF2 states of a free atom in the DFT code (1 atoms): 23 s on 8 vCPUs (AMD EPYC).", "RPBE single point of a clean slab, with the search for lower states, in the DFT code (9 atoms): 42 s on 16 vCPUs (AMD EPYC).", "RPBE states of a free atom in the DFT code (1 atoms): 11 s on 8 vCPUs (AMD EPYC)."]}